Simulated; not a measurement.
{"material": "I-42d MgGeP₂(100) on Cm AlGa₃N₄(010) [wurtzite (11-20)]", "family": "junctions of semiconductors and insulators", "design": {"substrate": "AlGa3N4", "film": "MgGeP2", "fit": 1}, "method": "One abrupt interface between two stoichiometric slabs in vacuum, at 0 K, with the film strained to the substrate. Indices are on the axes of each space group's standard setting. Each crystal was relaxed beforehand in r²SCAN+rVV10 in VASP. The learned potential PET-MAD ranked its faces and endings, and with D3 chose the arrangement, and but for magnetic metals and some other magnets set the film's thinning and inner displacements and each slab's far face, which DFT holds as they are. r²SCAN+rVV10 in our DFT code (PAW, 480 eV, dipole correction) relaxed up to 6 Å on each side of the interface, and the same atoms of each slab alone, for up to three pairs of endings. The values are those of the pair with the highest work of separation less the cost of its two cuts, which is the potential's less what the bare slabs gain in DFT. Band edges are those of the unstrained bulk crystals in HSE06, plus any spin–orbit shift from r²SCAN in VASP, lined up by the atoms' potentials in each slab's middle, and followed to the interface along any field there.", "check_against_measurements": {"summary": "The valence offsets were compared with published measurements on 103 pairs, whatever face was measured, and the conduction offsets on 40, many of them derived from measured gaps. They were 0.91 and 0.93 eV off (root mean square). Half of the valence offsets were within 0.38 eV, but 19 missed by over 1 eV, and the worst by 3.9 eV. Sorted afterwards, those with a face that is said to be made neutral by a partly filled plane, or with a warning of a field, did no better than predicting no change, and those with a gap of over 6 eV were about 1.2 eV off. The work and the dipole are unchecked. About a fifth of the library was added after this comparison: most of its magnets, ordered alloys and semimetals, every crystal of over 24 atoms, and those with Pr, Nd or a noble gas.", "properties": {"valence offset": {"bar": "missed, with a mean error in a change of 0.92 eV, against a bar of 0.35 and 1.76 for predicting no change", "least_change_taken_as_resolved": "0.95 eV"}, "conduction offset": {"bar": "missed, with a mean error in a change of 0.70 eV, against a bar of 0.35 and 1.42 for predicting no change", "least_change_taken_as_resolved": "0.95 eV"}}}, "warnings": ["AlGa₃N₄ is a small ordered cell, which stands for a crystal whose mixed atoms are usually disordered. Its gap and band edges may differ from a random one's by a few tenths of an eV.", "Nothing tests how far the two crystals would react in time, or whether this interface could be grown. Other faces, endings or oxygen contents can give very different values."], "caution": "Some of these results are doubtful; see the notes after them.", "substrate": {"formula": "AlGa3N4", "space_group": "Cm", "lattice_lengths_A": [11.642, 3.161, 5.475], "face": "(010)", "cells_in_the_ending": 1, "outer_planes_before_relaxing": "AlGa₃N₄, AlGa₃N₄ at 1.6 Å", "on_the_relaxed_bare_face": "each element's outermost atom lies at a depth of 0.0 Å for N, 0.2 Å for Ga and 0.3 Å for Al", "hse06_gap_eV": 3.73, "r2scan_rvv10_gap_without_spin_orbit_coupling_eV": 2.87, "spin_orbit_coupling_included": true, "bare_ionisation_energy_eV": 6.68, "bare_electron_affinity_eV": 2.95}, "film": {"formula": "MgGeP2", "space_group": "I-42d", "lattice_lengths_A": [5.746, 5.746, 10.588], "face": "(100)", "cells_in_the_ending": 1, "outer_planes_before_relaxing": "P₂, Mg₂Ge₂ at 1.4 Å, P₃ at 2.8 Å (the cut goes through a plane of P₄, and leaves it partly filled, with P₂)", "on_the_relaxed_bare_face": "each element's outermost atom lies at a depth of 0.0 Å for P, 1.5 Å for Ge and 1.7 Å for Mg", "note": "The lattice lengths are the unstrained crystal's, and the bare levels the strained film's.", "hse06_gap_eV": 2.09, "r2scan_rvv10_gap_without_spin_orbit_coupling_eV": 1.67, "spin_orbit_coupling_included": true, "bare_ionisation_energy_eV": 5.7, "bare_electron_affinity_eV": 3.61}, "fit": "1 cell of MgGeP₂(100) on 1 of AlGa₃N₄(010), with [010] along [001], in 56.3 Å² and 152 atoms; the film is strained by −3.0% and −4.7% in the plane and +3.8% along its normal", "values": {"valence_offset_eV": 2.26, "conduction_offset_eV": 0.62, "work_of_separation_J_per_m2": 1.67, "shortest_distance_across_A": 1.77, "interface_dipole_eV": 1.28, "alignment": "staggered (type II), with the lower conduction edge in AlGa₃N₄ and the higher valence edge in MgGeP₂"}, "standard_errors": {}, "definitions": {"valence_offset_eV": "The film's valence edge less the substrate's.", "conduction_offset_eV": "The film's conduction edge less the substrate's.", "work_of_separation_J_per_m2": "The energy to part the interface into two relaxed slabs, with the film still strained.", "shortest_distance_across_A": "The shortest distance between an atom of the substrate and one of the film.", "interface_dipole_eV": "How far joining raises the film's levels against the substrate's, from where a common vacuum level puts them."}, "search": ["the learned potential PET-MAD, with D3's dispersion, relaxed 64 placings of 2 pairs of endings, and has a work of separation of 1.76 J/m² for this one", "AlGa₃N₄ ends, before relaxing and in one cell of its face, in AlGa₃N₄, AlGa₃N₄ at 1.6 Å", "MgGeP₂ ends, before relaxing and in one cell of its face, in P₂, Mg₂Ge₂ at 1.4 Å, P₃ at 2.8 Å (the cut goes through a plane of P₄, and leaves it partly filled, with P₂)", "AlGa₃N₄'s indices are on its ordered cell's axes, and its (010) is the (11-20) face of its parent wurtzite"], "other_endings": ["in the same DFT with MgGeP₂ ending in P₂, Mg₂Ge₂ at 1.6 Å, P₃ at 3.0 Å (the cut goes through a plane of P₃, and leaves it partly filled, with P₂), which ranks 0.53 J/m² behind: valence offset +1.27 eV, conduction offset −0.37 eV, dipole +0.66 eV and work of separation 1.28 J/m², with a bare ionisation energy of 6.07 eV for MgGeP₂ and P–N nearest across (its joined cell's furthest atom, of Mg, moved 1.17 Å; less sure, for states deep in a bare slab's gap)"], "bonding": "shortest distance across 1.77 Å (P–N, the film's atom first); contacts within 1.17 times their covalent radii and 0.7 Å of both atoms' shortest: P–N 3.6 per nm² at 1.77–1.79 Å, Mg–N 3.6 per nm² at 2.12–2.18 Å, P–Ga 1.8 per nm² at 2.29 Å, P–Al 1.8 per nm² at 2.38 Å, Ge–Ga 1.8 per nm² at 2.51 Å", "structure": {"cell_A": [[5.475, 0.0, 0.0], [0.001, 10.274, 0.0], [0.0, 0.0, 53.76]], "symbols": "Ga Ga Ga Al N N N N Ga Ga Ga Al N N N N Ga Ga Ga Al N N N N Ga Ga Ga Al N N N N Ga Ga Ga Al N N N N Ga Ga Ga Al N N N N Ga Ga Ga Al N N N N Ga Ga Ga Al N N N N Ga Ga Ga Al N N N N Ga Ga Ga Al N N N N Ga Ga Ga Al N N N N Ga Ga Ga Al N N N N P P Mg Mg Ge Ge P P P P Mg Mg Ge Ge P P P P Mg Mg Ge Ge P P P P Mg Mg Ge Ge P P P P Mg Mg Ge Ge P P P P Mg Mg Ge Ge P P P P Mg Mg Ge Ge P P", "substrate_atoms": 96, "positions_from_the_learned_potential_A": [[2.54, 5.03, 7.53], [1.08, 2.45, 7.54], [2.56, 10.17, 7.53], [1.09, 7.61, 7.56], [2.76, 3.22, 7.39], [0.88, 0.65, 7.28], [2.71, 8.36, 7.33], [0.9, 5.85, 7.32], [5.45, 0.0, 8.85], [3.67, 7.72, 8.86], [5.46, 5.15, 8.85], [3.66, 2.59, 8.88], [0.04, 8.32, 8.91], [3.65, 5.78, 8.89], [5.44, 3.2, 8.9], [3.65, 0.69, 8.89], [2.73, 5.14, 10.5], [0.92, 2.58, 10.51], [2.74, 0.01, 10.5], [0.92, 7.72, 10.5], [2.78, 3.17, 10.49], [0.9, 0.63, 10.47], [2.71, 8.34, 10.48], [0.91, 5.81, 10.47], [5.48, 10.27, 12.06], [3.65, 7.72, 12.06], [0.01, 5.16, 12.06], [3.65, 2.59, 12.06], [0.04, 8.31, 12.06], [3.65, 5.77, 12.06], [5.44, 3.21, 12.06], [3.66, 0.69, 12.06], [2.74, 5.14, 13.64], [0.91, 2.58, 13.64], [2.75, 0.02, 13.64], [0.92, 7.72, 13.64], [2.78, 3.17, 13.64], [0.91, 0.64, 13.64], [2.7, 8.34, 13.64], [0.92, 5.83, 13.64], [5.48, 10.27, 15.22], [3.65, 7.72, 15.22], [0.01, 5.16, 15.22], [3.65, 2.59, 15.22], [0.04, 8.31, 15.22], [3.65, 5.77, 15.22], [5.44, 3.21, 15.22], [3.66, 0.69, 15.22], [2.74, 5.14, 16.8], [0.91, 2.58, 16.8], [2.75, 0.02, 16.8], [0.92, 7.72, 16.8], [2.78, 3.17, 16.8], [0.91, 0.64, 16.8], [2.7, 8.34, 16.8], [0.92, 5.83, 16.8], [5.48, 10.27, 18.38], [3.65, 7.72, 18.38], [0.01, 5.16, 18.38], [3.65, 2.59, 18.38], [0.04, 8.31, 18.38], [3.65, 5.77, 18.38], [5.44, 3.21, 18.38], [3.66, 0.69, 18.38], [2.75, 5.14, 19.95], [0.92, 2.58, 19.93], [2.74, 0.02, 19.96], [0.91, 7.73, 19.97], [2.78, 3.18, 19.95], [0.9, 0.64, 19.98], [2.7, 8.34, 19.98], [0.94, 5.83, 19.96], [5.45, 10.25, 21.54], [3.65, 7.74, 21.56], [0.03, 5.17, 21.52], [3.67, 2.56, 21.48], [0.04, 8.3, 21.57], [3.69, 5.8, 21.53], [5.44, 3.22, 21.5], [3.63, 0.66, 21.58], [2.78, 5.12, 23.04], [0.95, 2.54, 22.98], [2.7, 0.0, 23.19], [0.88, 7.78, 23.2], [2.77, 3.18, 23.01], [0.86, 0.62, 23.14], [2.69, 8.32, 23.18], [0.98, 5.85, 23.11], [5.31, 0.12, 24.71], [3.62, 7.68, 24.75], [0.23, 5.14, 24.69], [3.63, 2.58, 24.54], [5.42, 8.43, 24.74], [3.81, 5.61, 24.69], [0.02, 3.14, 24.58], [3.49, 0.75, 24.81], [2.86, 3.28, 46.48], [1.17, 4.71, 46.26], [4.14, 8.17, 44.54], [2.19, 1.59, 44.77], [4.65, 3.91, 44.92], [2.26, 6.41, 45.0], [3.4, 5.13, 43.44], [0.77, 7.5, 43.5], [0.28, 2.41, 43.5], [3.25, 10.14, 43.27], [1.86, 3.76, 41.97], [4.75, 6.36, 41.84], [1.85, 8.84, 41.95], [4.63, 1.17, 41.93], [0.51, 10.14, 40.64], [3.38, 2.44, 40.44], [3.11, 7.58, 40.44], [0.51, 5.01, 40.24], [4.62, 8.89, 38.95], [1.88, 1.13, 38.95], [4.62, 3.7, 38.95], [1.88, 6.31, 38.95], [3.25, 5.01, 37.65], [0.64, 7.57, 37.46], [0.37, 2.44, 37.46], [3.25, 10.14, 37.26], [1.88, 3.75, 35.97], [4.62, 6.26, 35.97], [1.88, 8.84, 35.97], [4.62, 1.17, 35.97], [0.51, 10.14, 34.67], [3.38, 2.44, 34.48], [3.11, 7.58, 34.48], [0.51, 5.01, 34.28], [4.62, 8.89, 32.99], [1.88, 1.13, 32.99], [4.62, 3.7, 32.99], [1.88, 6.31, 32.99], [3.25, 5.01, 31.69], [0.64, 7.57, 31.5], [0.37, 2.44, 31.49], [3.24, 10.11, 31.35], [1.96, 3.65, 30.05], [4.29, 6.7, 30.0], [2.17, 8.53, 30.02], [4.74, 0.95, 30.04], [0.71, 9.88, 28.69], [3.35, 2.11, 28.55], [2.83, 7.87, 26.93], [0.49, 5.19, 28.66], [0.13, 8.25, 26.81], [2.52, 0.46, 26.7], [4.81, 3.54, 27.51], [1.56, 5.84, 26.73], [3.26, 4.51, 25.92], [0.65, 2.27, 25.97]], "relaxed_positions_A": [[2.54, 5.03, 7.53], [1.08, 2.45, 7.54], [2.56, 10.17, 7.53], [1.09, 7.61, 7.56], [2.76, 3.22, 7.39], [0.88, 0.65, 7.28], [2.71, 8.36, 7.33], [0.9, 5.85, 7.32], [5.45, 0.0, 8.85], [3.67, 7.72, 8.86], [5.46, 5.15, 8.85], [3.66, 2.59, 8.88], [0.04, 8.32, 8.91], [3.65, 5.78, 8.89], [5.44, 3.2, 8.9], [3.65, 0.69, 8.89], [2.73, 5.14, 10.5], [0.92, 2.58, 10.51], [2.74, 0.01, 10.5], [0.92, 7.72, 10.5], [2.78, 3.17, 10.49], [0.9, 0.63, 10.47], [2.71, 8.34, 10.48], [0.91, 5.81, 10.47], [5.48, 10.27, 12.06], [3.65, 7.72, 12.06], [0.01, 5.16, 12.06], [3.65, 2.59, 12.06], [0.04, 8.31, 12.06], [3.65, 5.77, 12.06], [5.44, 3.21, 12.06], [3.66, 0.69, 12.06], [2.74, 5.14, 13.64], [0.91, 2.58, 13.64], [2.75, 0.02, 13.64], [0.92, 7.72, 13.64], [2.78, 3.17, 13.64], [0.91, 0.64, 13.64], [2.7, 8.34, 13.64], [0.92, 5.83, 13.64], [5.48, 10.27, 15.22], [3.65, 7.72, 15.22], [0.01, 5.16, 15.22], [3.65, 2.59, 15.22], [0.04, 8.31, 15.22], [3.65, 5.77, 15.22], [5.44, 3.21, 15.22], [3.66, 0.69, 15.22], [2.74, 5.14, 16.8], [0.91, 2.58, 16.8], [2.75, 0.02, 16.8], [0.92, 7.72, 16.8], [2.78, 3.17, 16.8], [0.91, 0.64, 16.8], [2.7, 8.34, 16.8], [0.92, 5.83, 16.8], [5.48, 10.27, 18.38], [3.65, 7.72, 18.38], [0.01, 5.16, 18.38], [3.65, 2.59, 18.38], [0.04, 8.31, 18.38], [3.65, 5.77, 18.38], [5.44, 3.21, 18.38], [3.66, 0.69, 18.38], [2.75, 5.14, 19.96], [0.92, 2.58, 19.94], [2.73, 0.02, 19.98], [0.91, 7.73, 19.98], [2.77, 3.18, 19.94], [0.9, 0.64, 19.97], [2.7, 8.35, 19.97], [0.93, 5.83, 19.96], [5.44, 10.25, 21.55], [3.64, 7.74, 21.56], [0.03, 5.18, 21.54], [3.66, 2.57, 21.49], [0.03, 8.31, 21.56], [3.68, 5.8, 21.52], [5.43, 3.22, 21.5], [3.62, 0.67, 21.58], [2.79, 5.13, 23.07], [0.94, 2.55, 23.0], [2.69, 0.01, 23.21], [0.88, 7.79, 23.22], [2.76, 3.19, 23.02], [0.85, 0.63, 23.13], [2.69, 8.33, 23.16], [0.99, 5.86, 23.11], [5.31, 0.14, 24.75], [3.61, 7.68, 24.75], [0.24, 5.16, 24.73], [3.61, 2.59, 24.58], [5.41, 8.46, 24.73], [3.82, 5.62, 24.68], [0.02, 3.15, 24.59], [3.47, 0.76, 24.81], [2.93, 3.23, 46.54], [1.24, 4.66, 46.33], [4.2, 8.12, 44.6], [2.26, 1.54, 44.83], [4.72, 3.86, 44.99], [2.33, 6.36, 45.06], [3.46, 5.08, 43.51], [0.84, 7.45, 43.56], [0.35, 2.36, 43.56], [3.31, 10.09, 43.33], [1.93, 3.71, 42.04], [4.82, 6.31, 41.9], [1.92, 8.79, 42.01], [4.7, 1.12, 41.99], [0.58, 10.09, 40.7], [3.45, 2.39, 40.5], [3.18, 7.53, 40.5], [0.58, 4.96, 40.31], [4.69, 8.84, 39.01], [1.95, 1.08, 39.01], [4.68, 3.65, 39.02], [1.95, 6.26, 39.01], [3.32, 4.96, 37.72], [0.71, 7.52, 37.52], [0.44, 2.39, 37.52], [3.32, 10.09, 37.32], [1.95, 3.7, 36.03], [4.68, 6.22, 36.03], [1.95, 8.79, 36.03], [4.69, 1.12, 36.03], [0.58, 10.09, 34.74], [3.45, 2.39, 34.54], [3.18, 7.53, 34.54], [0.58, 4.96, 34.34], [4.69, 8.84, 33.05], [1.95, 1.08, 33.05], [4.68, 3.65, 33.05], [1.95, 6.26, 33.05], [3.32, 4.96, 31.75], [0.71, 7.52, 31.56], [0.44, 2.39, 31.56], [3.29, 10.07, 31.39], [2.01, 3.62, 30.13], [4.35, 6.64, 30.12], [2.25, 8.46, 30.06], [4.8, 0.91, 30.11], [0.77, 9.86, 28.72], [3.4, 2.09, 28.62], [2.8, 7.88, 26.88], [0.53, 5.15, 28.69], [0.08, 8.29, 26.84], [2.55, 0.48, 26.77], [4.83, 3.5, 27.55], [1.57, 5.83, 26.75], [3.29, 4.51, 25.96], [0.66, 2.23, 25.99]], "largest_force_eV_per_A": 0.033}, "notes_on_the_results": {"known_limit": "Our DFT code often warns that a k-mesh, which is shifted off Γ, lacks the crystal's symmetry. For 107 bulk crystals with that warning, the HSE06 gaps were within 0.1 eV of VASP's. Its effect on the slabs is untested. ", "warnings": ["MgGeP₂'s bare levels, and so the dipole, are those of its partly filled plane, and may be far from a real surface's. So may the line-up, where the crystals hardly bond.", "The joined cell has rearranged, moving an atom of P in MgGeP₂ by 1.8 Å, and another search could end elsewhere."]}, "run_times": ["structure search with the learned potential PET-MAD and D3 (152 atoms): 573 s on 16 vCPUs (AMD EPYC).", "r²SCAN+rVV10 potentials and edges of a bulk crystal in our DFT code, 2 runs (8 atoms): 5 to 8 s each on 16 vCPUs (AMD EPYC, Intel Xeon).", "HSE06 band edges of a bulk crystal in our DFT code, 2 runs (8 atoms): 10 to 14 s each on 16 vCPUs (AMD EPYC, Intel Xeon).", "r²SCAN+rVV10 relaxation of a slab in our DFT code, 5 runs (56 to 152 atoms): 39 to 505 s each on 16 vCPUs (AMD EPYC, Intel Xeon).", "r²SCAN+rVV10 single point of a slab in our DFT code, 5 runs (56 to 152 atoms): 16 to 123 s each on 16 vCPUs (AMD EPYC)."]}